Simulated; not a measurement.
{"subject": "Diffusion of Ti along the coincidence interface of Ir(111) with N-terminated TiN(111)", "series": ["Solutes and the host's own atoms diffusing along the coincidence interface of Ir(111) with N-terminated TiN(111), in which the moving element changes", "Diffusion of Ti along interfaces of Ir (fcc), in which the liner or cap changes"], "method": "Plane-wave PAW r²SCAN, at a cutoff of 570 eV, with no spin–orbit coupling, zero-point energy, tunnelling or entropy. The periodic cell has 184 sites and one defect, 10.9 Å from its images. Its size is fixed, as are the atoms at its second interface, 12.8 Å away through the Ir and 9.0 Å on the other side. The perfect crystal's cell has 108 sites, and meshes that are about as dense. A learned potential proposed the defect's forms and the hops between them, some of several atoms at once, from 4.5 Å into the Ir, where heights are negative, to 1.0 Å beyond the interface. The guest wasn't tried on the sites of the TiN or inside that, where it may lie lower. An optimiser of ours then relaxed on r²SCAN's forces the forms that might be lowest, and the forms and saddles of the lowest routes, aiming at 0.03 eV/Å, on 4 k-points and with a Gaussian smearing of 0.25 eV. Those runs had no spin. It passed by those of the host's hops that the potential, corrected by the case's DFT results, put about 0.3 eV or more under their route's top. Hops in which atoms pass from site to site in a ring round the cell were left out. Each relaxed hop was traced from end to end, in steps that move no atom by more than about 1 Å, so a short one may have no points but its ends and its top. No frequencies were calculated. Each energy is a single point on 25 k-points, with a search for lower electronic states, extrapolated from a smearing of 0.15 eV. There the program solves a few k-points and interpolates to the rest, and the search's trials take a coarser mesh. The other methods are such single points on r²SCAN's deciding structures, on 25 k-points, scaled to their own volume of Ir: PBEsol (480 eV, lengths × 0.9959) and RPBE (480 eV, lengths × 1.011). Lengths, charges and moments are r²SCAN's. A route is a chain of hops that carries Ti on without end, at least partly along the named direction, and its migration barrier is its highest point over that defect's lowest form. A guest and its vacancy or extra atom travel together, within about half the cell's width, so routes on which they part are left out. Each activation energy counts from the lowest state in its own cell, so where the interface binds the mover it can have a higher one than the crystal and still carry more. An activation energy adds the cost of forming that defect from the lowest state of Ti in the same cell, with the host's atoms taken from or given to the perfect crystal.", "known_errors": "In random cases without a gap, a second search, twice as hard and on another potential, changed the easiest direction's value by 0.03 eV on average (2% of the mean value), and by over 0.1 eV in 4 of 32, and the other direction's by 0.02 eV on average (1% of the mean value), and by over 0.1 eV in 3 of 32. In tests, mostly of metals' grain boundaries, a new search in a cell of about twice the area changed the easiest direction's value by 0.15 eV on average (8% of the mean value), and by over 0.1 eV in 7 of 12, and the other direction's by 0.13 eV on average (6% of the mean value), and by over 0.1 eV in 3 of 11. One ordered boundary or interface at 0 K isn't a real one, which is more disordered and has many routes.", "lab_check": "This sort missed its lab check, of activation energies along wires' interfaces. Differences between liners or caps were off by 0.39 eV, or 128% of their measured size. Real liners and caps are often amorphous, and ours are crystals.", "clean_interface": {"method": "r²SCAN", "surface_cells_of_wire_and_partner": [16, 13], "angle_between_their_shortest_lattice_vectors_deg": 13.9, "wire_strain_percent": 0, "partner_principal_strains_percent": [0.8, 0.8], "wire_thickness_A": 12.8, "partner_thickness_A": 8.9, "wire_atoms_in_a_full_layer": 16, "wire_atoms_added_at_the_interface": -3, "wires_outer_layers": [{"atoms": 13, "spacing_from_the_partners_first_layer_A": 1.87}], "pairs_across_the_interface": {"Ir-N": {"shortest_A": 1.98, "within_2.54_A": {"pairs_per_nm2": 12.7, "mean_A": 2.0}}, "Ir-Ti": {"shortest_A": 2.95, "within_3.61_A": {"pairs_per_nm2": 29.3, "mean_A": 3.27}}}, "work_of_separation_J_m2": 2.52, "parted_face": "The faces keep the interface's own arrangement or number of atoms, so they aren't both perfect.", "work_of_adhesion_against_a_perfect_face_J_m2": 1.86, "work_of_parting_one_layer_within_the_wire_J_m2": 4.74, "found_by": "learned potentials' searches over translations and the number of the wire's atoms, with the lowest forms relaxed in r²SCAN. The orientation and termination were chosen, and the interface was kept sharp."}, "in_the_perfect_crystal": [{"defect": "Ti on a site", "searched": {"PET-MAD": {"starts": 5, "forms": 1}, "r²SCAN": {"forms": 1}}, "forms": [{"form": "A", "Ti": {"neighbours_A": {"Ir": [2.7, 2.7, 2.7, 2.7, 2.7, 2.71, 2.71, 2.71, 2.71, 2.71, 2.71, 2.71]}, "next_atom_beyond_those_A": 3.83, "Voronoi_volume_A3": 14.0, "from_the_nearest_Ir_site_A": 0.0, "Bader_charge_e": 1.62}, "over_the_lowest_form_eV": {"r²SCAN": 0.0}}], "lowest_form_over_the_lowest_state_of_Ti_here_eV": {"r²SCAN": 0.0, "PBEsol": 0.0, "RPBE": 0.0}}, {"defect": "Ti in place of Ir, with one Ir vacancy", "searched": {"PET-MAD": {"starts": 20, "forms": 6, "paths": 14}, "r²SCAN": {"forms": 5, "paths": 3, "further_tops_looked_at": 3}}, "forms": [{"form": "A", "Ti": {"neighbours_A": {"Ir": [2.68, 2.68, 2.68, 2.68, 2.71, 2.71, 2.71, 2.72, 2.73, 2.73, 2.73, 2.78]}, "next_atom_beyond_those_A": 3.8, "Voronoi_volume_A3": 14.1, "from_the_nearest_Ir_site_A": 0.05, "Bader_charge_e": 1.63}, "emptiest_Ir_site_before_it_was_emptied": {"neighbours_A": {"Ir": [2.72, 2.72, 2.72, 2.72, 2.72, 2.72, 2.72, 2.72, 2.72, 2.72, 2.72, 2.72]}, "next_atom_beyond_those_A": 3.84, "Voronoi_volume_A3": 14.2}, "nearest_atom_to_that_site_now_A": 2.68, "Ti_to_that_A": 5.38, "over_the_lowest_form_eV": {"r²SCAN": 0.0}}, {"form": "B", "Ti": {"neighbours_A": {"Ir": [2.7, 2.7, 2.7, 2.7, 2.71, 2.71, 2.71, 2.71, 2.71, 2.71, 2.71, 2.71]}, "next_atom_beyond_those_A": 3.83, "Voronoi_volume_A3": 14.0, "from_the_nearest_Ir_site_A": 0.0, "Bader_charge_e": 1.62}, "emptiest_Ir_site_before_it_was_emptied": {"neighbours_A": {"Ir": [2.72, 2.72, 2.72, 2.72, 2.72, 2.72, 2.72, 2.72, 2.72, 2.72, 2.72, 2.72]}, "next_atom_beyond_those_A": 3.84, "Voronoi_volume_A3": 14.2}, "nearest_atom_to_that_site_now_A": 2.66, "Ti_to_that_A": 7.19, "over_the_lowest_form_eV": {"r²SCAN": 0.06}}, {"form": "C", "Ti": {"neighbours_A": {"Ir": [2.7, 2.7, 2.7, 2.7, 2.7, 2.7, 2.7, 2.71, 2.71, 2.71, 2.73, 2.73]}, "next_atom_beyond_those_A": 3.83, "Voronoi_volume_A3": 14.0, "from_the_nearest_Ir_site_A": 0.0, "Bader_charge_e": 1.62}, "emptiest_Ir_site_before_it_was_emptied": {"neighbours_A": {"Ir": [2.72, 2.72, 2.72, 2.72, 2.72, 2.72, 2.72, 2.72, 2.72, 2.72, 2.72, 2.72]}, "next_atom_beyond_those_A": 3.84, "Voronoi_volume_A3": 14.2}, "nearest_atom_to_that_site_now_A": 2.67, "Ti_to_that_A": 4.71, "over_the_lowest_form_eV": {"r²SCAN": 0.2}}, {"form": "D", "Ti": {"neighbours_A": {"Ir": [2.66, 2.66, 2.66, 2.66, 2.69, 2.69, 2.75, 2.75, 2.75, 2.75, 2.79]}, "next_atom_beyond_those_A": 3.73, "Voronoi_volume_A3": 15.3, "from_the_nearest_Ir_site_A": 0.1, "Bader_charge_e": 1.62}, "emptiest_Ir_site_before_it_was_emptied": {"neighbours_A": {"Ir": [2.72, 2.72, 2.72, 2.72, 2.72, 2.72, 2.72, 2.72, 2.72, 2.72, 2.72, 2.72]}, "next_atom_beyond_those_A": 3.84, "Voronoi_volume_A3": 14.2}, "nearest_atom_to_that_site_now_A": 2.62, "Ti_to_that_A": 2.62, "over_the_lowest_form_eV": {"r²SCAN": 0.29}}], "lowest_form_over_the_lowest_state_of_Ti_here_eV": {"r²SCAN": 1.58, "PBEsol": 1.83, "RPBE": 1.5}, "main_hops": [{"hop": 1, "between_forms": ["D", "D"], "atoms_that_move_A": [["Ti", 2.52]], "Ti_at_the_top": {"neighbours_A": {"Ir": [2.44, 2.45, 2.45, 2.45]}, "next_atom_beyond_those_A": 2.96, "Voronoi_volume_A3": 17.6, "Bader_charge_e": 1.63}, "top_over_its_two_ends_eV": {"r²SCAN": [1.57, 1.57]}, "top_over_the_lowest_form_eV": {"r²SCAN": 1.87}}, {"hop": 2, "between_forms": ["A", "C"], "atoms_that_move_A": [["Ir", 2.66]], "Ir_at_the_top": {"neighbours_A": {"Ir": [2.47, 2.49, 2.49, 2.52, 2.88, 2.88, 2.92, 2.93]}, "next_atom_beyond_those_A": 3.58, "Voronoi_volume_A3": 17.7, "Bader_charge_e": 0.09}, "top_over_its_two_ends_eV": {"r²SCAN": [2.79, 2.6]}, "top_over_the_lowest_form_eV": {"r²SCAN": 2.79}}, {"hop": 3, "between_forms": ["C", "D"], "atoms_that_move_A": [["Ir", 2.66]], "Ir_at_the_top": {"neighbours_A": {"Ir": [2.48, 2.49, 2.49, 2.51, 2.85, 2.9, 2.93, 2.97]}, "next_atom_beyond_those_A": 3.52, "Voronoi_volume_A3": 17.7, "Bader_charge_e": 0.06}, "top_over_its_two_ends_eV": {"r²SCAN": [2.66, 2.56]}, "top_over_the_lowest_form_eV": {"r²SCAN": 2.86}}], "lowest_route_in_any_direction": {"hops_in_a_repeat": 7, "repeat_A": 2.72, "highest_hop": 3, "migration_barrier_eV": {"r²SCAN": 2.86, "PBEsol": 2.97, "RPBE": 2.66}}}, {"defect": "Ti as an interstitial, or on a site beside an interstitial Ir atom", "not_calculated": "The learned potential put this defect's forms, and any routes that it found, over 1 eV above another's."}], "at_the_interface": [{"defect": "Ti on a site", "searched": {"PET-MAD": {"starts": 45, "forms": 29}, "r²SCAN": {"forms": 4}}, "forms": [{"form": "A", "Ti": {"height_A": -0.71, "neighbours_A": {"N": [1.97]}, "next_atom_beyond_those_A": 2.39, "Voronoi_volume_A3": 14.3, "from_the_nearest_Ir_site_A": 0.3, "Bader_charge_e": 1.74}, "over_the_lowest_form_eV": {"r²SCAN": 0.0}}, {"form": "B", "Ti": {"height_A": -0.86, "neighbours_A": {"N": [1.95]}, "next_atom_beyond_those_A": 2.56, "Voronoi_volume_A3": 15.7, "from_the_nearest_Ir_site_A": 0.08, "Bader_charge_e": 1.72}, "over_the_lowest_form_eV": {"r²SCAN": 0.01}}, {"form": "C", "Ti": {"height_A": -0.46, "neighbours_A": {"N": [2.0, 2.1]}, "next_atom_beyond_those_A": 2.35, "Voronoi_volume_A3": 14.2, "from_the_nearest_Ir_site_A": 0.69, "Bader_charge_e": 1.74}, "over_the_lowest_form_eV": {"r²SCAN": 0.08}}], "lowest_form_over_the_lowest_state_of_Ti_here_eV": {"r²SCAN": 0.69, "RPBE": 0.54}}, {"defect": "Ti in place of Ir, with one Ir vacancy", "not_calculated": "The learned potential put this defect's forms, and any routes that it found, over 1 eV above another's."}, {"defect": "Ti as an interstitial, or on a site beside an interstitial Ir atom", "searched": {"PET-MAD": {"starts": 328, "forms": 162, "paths": 575}, "r²SCAN": {"forms": 21, "paths": 13, "further_tops_looked_at": 11}}, "forms": [{"form": "A", "Ti": {"height_A": -0.45, "neighbours_A": {"N": [2.06, 2.09, 2.24]}, "next_atom_beyond_those_A": 2.58, "Voronoi_volume_A3": 13.3, "from_the_nearest_Ir_site_A": 2.51, "Bader_charge_e": 1.73}, "over_the_lowest_form_eV": {"r²SCAN": 0.0}}, {"form": "B", "Ti": {"height_A": -0.45, "neighbours_A": {"N": [2.05, 2.07, 2.27]}, "next_atom_beyond_those_A": 2.57, "Voronoi_volume_A3": 13.3, "from_the_nearest_Ir_site_A": 2.39, "Bader_charge_e": 1.74}, "host_atoms_well_off_their_sites": 1, "over_the_lowest_form_eV": {"r²SCAN": 0.09}}, {"form": "C", "Ti": {"height_A": -0.47, "neighbours_A": {"N": [2.05, 2.09, 2.19]}, "next_atom_beyond_those_A": 2.57, "Voronoi_volume_A3": 14.0, "from_the_nearest_Ir_site_A": 2.39, "Bader_charge_e": 1.74}, "host_atoms_well_off_their_sites": 2, "over_the_lowest_form_eV": {"r²SCAN": 0.54}}, {"form": "D", "Ti": {"height_A": -0.71, "neighbours_A": {"N": [2.03, 2.24]}, "next_atom_beyond_those_A": 2.54, "Voronoi_volume_A3": 13.6, "from_the_nearest_Ir_site_A": 0.46, "Bader_charge_e": 1.71}, "Ir_atom_farthest_off_a_site": {"height_A": -0.91, "neighbours_A": {"N": [2.21, 2.7, 2.7], "Ti": [2.54, 2.89], "Ir": [2.62, 2.62, 2.67, 2.69, 2.72, 2.78, 2.79]}, "next_atom_beyond_those_A": 3.13, "Voronoi_volume_A3": 13.3, "from_the_nearest_Ir_site_A": 2.14}, "Ti_to_that_A": 2.54, "host_atoms_well_off_their_sites": 2, "over_the_lowest_form_eV": {"r²SCAN": 1.27}}], "lowest_form_over_the_lowest_state_of_Ti_here_eV": {"r²SCAN": 0.0, "PBEsol": 0.0, "RPBE": 0.0}, "main_hops": [{"hop": 1, "between_forms": ["one that isn't listed", "one that isn't listed"], "atoms_that_move_A": [["Ir", 2.42]], "Ir_at_the_top": {"height_A": -1.02, "neighbours_A": {"N": [2.02], "Ti": [2.4], "Ir": [2.47, 2.65, 2.68]}, "next_atom_beyond_those_A": 2.81, "Voronoi_volume_A3": 16.2, "Bader_charge_e": 0.02}, "top_over_the_lowest_form_eV": {"r²SCAN": 2.31}}, {"hop": 2, "between_forms": ["one that isn't listed", "one that isn't listed"], "atoms_that_move_A": [["Ir", 2.55]], "Ir_at_the_top": {"height_A": -1.01, "neighbours_A": {"N": [2.05], "Ti": [2.43], "Ir": [2.51, 2.63, 2.67]}, "next_atom_beyond_those_A": 2.81, "Voronoi_volume_A3": 16.3, "Bader_charge_e": 0.02}, "top_over_the_lowest_form_eV": {"r²SCAN": 2.34}}, {"hop": 3, "between_forms": ["C", "D"], "atoms_that_move_A": [["Ti", 2.52]], "Ti_at_the_top": {"height_A": -0.58, "neighbours_A": {"N": [2.06, 2.07]}, "next_atom_beyond_those_A": 2.4, "Voronoi_volume_A3": 14.9, "Bader_charge_e": 1.73}, "top_over_its_two_ends_eV": {"r²SCAN": [1.82, 1.08]}, "top_over_the_lowest_form_eV": {"r²SCAN": 2.36}}], "lowest_route_along_[-101]": {"highest_hop": 3, "migration_barrier_eV": {"r²SCAN": 2.36, "PBEsol": 2.5, "RPBE": 2.19}}, "lowest_route_along_[1-21]": {"highest_hop": 3, "migration_barrier_eV": {"r²SCAN": 2.36, "PBEsol": 2.5, "RPBE": 2.19}}}], "result": {"in the perfect crystal": {"carried_in_r²SCAN_by": "Ti in place of Ir, with one Ir vacancy", "activation_energy_eV": {"r²SCAN": 4.43, "PBEsol": 4.8, "RPBE": 4.16}}, "along [-101]": {"carried_in_r²SCAN_by": "Ti as an interstitial, or on a site beside an interstitial Ir atom", "activation_energy_eV": {"r²SCAN": 2.36, "PBEsol": 2.5, "RPBE": 2.19}}, "along [1-21]": {"carried_in_r²SCAN_by": "Ti as an interstitial, or on a site beside an interstitial Ir atom", "activation_energy_eV": {"r²SCAN": 2.36, "PBEsol": 2.5, "RPBE": 2.19}}, "segregation_energy_eV_negative_if_bound": {"r²SCAN": -1.37, "RPBE": -1.2}, "easiest_top_over_the_lowest_state_in_the_perfect_crystal_eV": {"r²SCAN": 0.99, "RPBE": 0.99}, "easiest_direction_less_the_perfect_crystal_eV": {"r²SCAN": -2.08, "PBEsol": -2.3, "RPBE": -1.97}, "with_the_segregation_energy_counted": {"about": "That difference plus the segregation energy is the change in the activation energy of the flux of Ti, while it's dilute and in equilibrium with the perfect crystal. A strongly bound one soon fills its sites, and then gains less.", "easiest_direction_less_the_perfect_crystal_eV": {"r²SCAN": -3.44, "PBEsol": -4.14, "RPBE": -3.16}, "agreement": "The methods agree on the sign. In r²SCAN, PBEsol and RPBE that flux has a lower activation energy along the interface. They span 0.98 eV, or 24% of the largest."}, "log10_rates": {"about": "The common logarithm of (kT/h) exp(−E/kT), per second, with that activation energy as E. The prefactor is assumed, and entropies and correlation are left out, so it may be off by a few powers of ten.", "at_100_C": {"easiest direction": {"r²SCAN": -19.0, "PBEsol": -20.9, "RPBE": -16.7, "spread": 4.2}, "perfect crystal": {"r²SCAN": -46.9, "PBEsol": -51.9, "RPBE": -43.3, "spread": 8.6}}, "at_400_C": {"easiest direction": {"r²SCAN": -4.5, "PBEsol": -5.6, "RPBE": -3.2, "spread": 2.4}, "perfect crystal": {"r²SCAN": -20.0, "PBEsol": -22.8, "RPBE": -18.0, "spread": 4.8}}}}, "structures": {"of": "Ti as an interstitial, or on a site beside an interstitial Ir atom, at the interface, relaxed in r²SCAN", "cell_A": [[10.8748, 0.0, 0.0], [-5.4374, 9.4178, 0.0], [0.0246, 1.0838, 21.7513]], "interface_at_z_A": 10.88, "symbols": "Ti Ti Ti Ti Ti Ti Ti Ti Ti Ti Ti Ti Ti N N N N N N N N N N N N N Ir Ir Ir Ir Ir Ir Ir Ir Ir Ir Ir Ir Ir Ir Ir Ir N N N N N N N N N N N N N Ti Ti Ti Ti Ti Ti Ti Ti Ti Ti Ti Ti Ti N N N N N N N N N N N N N Ti Ti Ti Ti Ti Ti Ti Ti Ti Ti Ti Ti Ti N N N N N N N N N N N N N Ir Ir Ir Ir Ir Ir Ir Ir Ir Ir Ir Ir Ir Ir Ir Ir Ir Ir Ir Ir Ir Ir Ir Ir Ir Ir Ir Ir Ir Ir Ir Ir Ir Ir Ir Ir Ir Ir Ir Ir Ir Ir Ir Ir Ir Ir Ir Ir Ir Ir Ir Ir Ir Ir Ir Ir Ir Ir Ir Ir Ir Ir Ir Ir Ir Ir Ir Ir Ir Ir Ir Ir Ir Ir Ir Ir Ir Ti", "lowest_form_A": [[-1.74, 6.81, 17.89], [-3.87, 8.96, 17.81], [6.26, 5.95, 17.87], [-0.41, 1.74, 17.83], [4.16, 8.18, 17.8], [3.39, 5.27, 17.8], [8.43, 3.88, 17.87], [7.55, 0.94, 17.8], [1.25, 7.51, 17.8], [0.48, 4.67, 17.81], [5.47, 3.04, 17.79], [-0.9, 9.64, 17.83], [2.5, 2.42, 17.76], [-3.46, 7.29, 18.78], [5.38, 9.48, 18.75], [4.62, 6.47, 18.8], [8.8, 2.2, 18.81], [2.51, 8.69, 18.97], [1.76, 5.81, 18.75], [6.7, 4.22, 18.77], [5.82, 1.37, 18.75], [-0.46, 7.97, 18.8], [-1.16, 5.14, 18.77], [3.79, 3.55, 18.68], [-2.59, 10.16, 18.69], [0.88, 2.96, 18.69], [5.29, 10.16, 20.67], [9.23, 3.09, 20.64], [7.95, 5.56, 20.82], [6.76, 7.88, 20.67], [-2.85, 10.26, 20.67], [1.11, 3.15, 20.68], [-0.32, 5.43, 20.66], [-1.41, 7.91, 20.64], [-0.14, 10.37, 20.66], [3.84, 3.27, 20.67], [2.39, 5.57, 20.67], [1.18, 7.92, 20.71], [2.51, 10.25, 20.71], [6.53, 3.37, 20.66], [5.17, 5.69, 20.64], [3.86, 7.93, 20.71], [8.75, 2.16, 11.77], [6.57, 4.33, 11.76], [5.87, 1.47, 11.75], [4.62, 6.56, 11.75], [3.79, 3.56, 11.65], [3.0, 0.69, 11.87], [2.54, 8.68, 11.76], [1.66, 5.75, 11.84], [0.79, 2.87, 11.81], [5.44, 9.45, 11.76], [-0.38, 7.93, 11.9], [-1.31, 5.08, 11.91], [-3.32, 7.27, 11.9], [-0.87, 3.35, 12.77], [7.87, 5.54, 12.76], [7.13, 2.68, 12.78], [5.84, 7.76, 12.78], [4.95, 4.92, 12.75], [4.19, 1.88, 12.87], [3.77, 9.91, 12.78], [2.91, 7.01, 12.73], [2.11, 4.04, 12.68], [1.28, 1.16, 12.74], [0.88, 9.2, 12.76], [0.0, 6.22, 12.79], [-2.04, 8.43, 12.78], [8.36, 3.86, 14.11], [6.26, 6.03, 14.09], [5.44, 3.13, 14.08], [4.18, 8.22, 14.07], [3.35, 5.31, 14.06], [2.51, 2.42, 14.07], [7.53, 0.96, 14.08], [1.27, 7.48, 14.1], [0.41, 4.58, 14.1], [-0.43, 1.69, 14.08], [-0.82, 9.64, 14.11], [-1.69, 6.74, 14.14], [-3.77, 8.93, 14.11], [-1.28, 5.07, 15.32], [-3.37, 7.24, 15.32], [6.67, 4.32, 15.3], [5.4, 9.45, 15.29], [4.61, 6.55, 15.29], [3.79, 3.63, 15.26], [8.75, 2.16, 15.3], [2.53, 8.68, 15.29], [1.72, 5.8, 15.28], [0.83, 2.9, 15.25], [5.87, 1.41, 15.29], [-0.4, 7.96, 15.32], [-2.52, 10.13, 15.28], [7.94, 5.55, 16.52], [5.83, 7.73, 16.49], [5.02, 4.82, 16.48], [3.76, 9.9, 16.51], [2.93, 7.01, 16.5], [2.1, 4.11, 16.44], [7.12, 2.64, 16.5], [0.84, 9.16, 16.51], [0.02, 6.28, 16.49], [-0.84, 3.39, 16.48], [4.18, 1.91, 16.45], [-2.1, 8.44, 16.49], [1.24, 1.21, 16.45], [-4.26, 8.4, 1.11], [-0.23, 1.31, 1.11], [-1.6, 3.64, 1.14], [-2.89, 6.07, 1.15], [-1.56, 8.42, 1.12], [2.49, 1.34, 1.1], [1.11, 3.66, 1.11], [-0.2, 6.03, 1.11], [1.13, 8.41, 1.14], [5.19, 1.37, 1.11], [3.83, 3.7, 1.11], [2.49, 6.03, 1.14], [3.87, 8.39, 1.13], [7.89, 1.32, 1.11], [6.53, 3.72, 1.15], [5.22, 6.08, 1.1], [-2.94, 7.62, 3.35], [1.13, 0.56, 3.33], [-0.24, 2.9, 3.33], [-1.58, 5.26, 3.35], [-0.21, 7.62, 3.35], [3.84, 0.56, 3.35], [2.48, 2.91, 3.34], [1.14, 5.26, 3.33], [2.5, 7.62, 3.32], [6.57, 0.55, 3.32], [5.21, 2.9, 3.35], [3.86, 5.27, 3.34], [5.22, 7.62, 3.32], [9.29, 0.55, 3.33], [7.92, 2.9, 3.34], [6.58, 5.26, 3.33], [-1.58, 6.84, 5.55], [-2.96, 9.2, 5.56], [1.13, 2.13, 5.57], [-0.21, 4.48, 5.55], [1.14, 6.84, 5.55], [-0.24, 9.19, 5.56], [3.84, 2.13, 5.56], [2.5, 4.49, 5.54], [3.86, 6.82, 5.56], [2.49, 9.18, 5.56], [6.56, 2.12, 5.56], [5.22, 4.47, 5.55], [6.58, 6.82, 5.55], [5.2, 9.18, 5.56], [9.28, 2.12, 5.56], [7.95, 4.47, 5.56], [-0.21, 6.08, 7.77], [-1.63, 8.42, 7.78], [2.44, 1.38, 7.81], [1.2, 3.75, 7.78], [2.53, 6.09, 7.78], [1.12, 8.44, 7.79], [5.16, 1.36, 7.78], [3.89, 3.72, 7.75], [5.22, 5.99, 7.77], [3.86, 8.4, 7.78], [7.92, 1.31, 7.77], [6.57, 3.65, 7.79], [-2.92, 6.02, 7.76], [-4.34, 8.38, 7.77], [-0.25, 1.34, 7.78], [-1.55, 3.67, 7.77], [1.22, 5.4, 9.93], [-0.28, 7.7, 9.93], [3.6, 0.59, 9.95], [2.72, 3.16, 9.91], [2.51, 7.81, 9.93], [6.4, 0.64, 9.93], [6.72, 5.13, 9.9], [5.12, 7.35, 9.95], [-4.62, 9.81, 9.96], [8.14, 2.7, 9.93], [-1.49, 5.22, 9.94], [-3.03, 7.55, 9.94], [-0.02, 2.92, 9.95], [5.35, 3.0, 10.43]], "top_of_the_easiest_route_A": [[-1.74, 6.81, 17.89], [-3.87, 8.96, 17.81], [6.26, 5.95, 17.87], [-0.41, 1.74, 17.83], [4.16, 8.18, 17.8], [3.39, 5.27, 17.8], [8.43, 3.88, 17.87], [7.55, 0.94, 17.8], [1.25, 7.51, 17.8], [0.48, 4.67, 17.81], [5.47, 3.04, 17.79], [-0.9, 9.64, 17.83], [2.5, 2.42, 17.76], [-3.46, 7.29, 18.78], [5.38, 9.48, 18.75], [4.62, 6.47, 18.8], [8.8, 2.2, 18.81], [2.51, 8.69, 18.97], [1.76, 5.81, 18.75], [6.7, 4.22, 18.77], [5.82, 1.37, 18.75], [-0.46, 7.97, 18.8], [-1.16, 5.14, 18.77], [3.79, 3.55, 18.68], [-2.59, 10.16, 18.69], [0.88, 2.96, 18.69], [5.29, 10.16, 20.67], [9.23, 3.09, 20.64], [7.95, 5.56, 20.82], [6.76, 7.88, 20.67], [-2.85, 10.26, 20.67], [1.11, 3.15, 20.68], [-0.32, 5.43, 20.66], [-1.41, 7.91, 20.64], [-0.14, 10.37, 20.66], [3.84, 3.27, 20.67], [2.39, 5.57, 20.67], [1.18, 7.92, 20.71], [2.51, 10.25, 20.71], [6.53, 3.37, 20.66], [5.17, 5.69, 20.64], [3.86, 7.93, 20.71], [8.81, 2.23, 11.84], [6.75, 4.45, 11.88], [5.98, 1.45, 11.82], [4.61, 6.64, 11.74], [3.85, 3.66, 11.63], [3.05, 0.75, 11.83], [2.66, 8.67, 11.76], [1.79, 5.84, 11.74], [0.85, 2.93, 11.76], [5.56, 9.48, 11.83], [-0.31, 7.95, 11.88], [-1.24, 5.11, 11.91], [-3.26, 7.32, 11.91], [-0.8, 3.4, 12.8], [8.0, 5.63, 12.82], [7.17, 2.74, 12.78], [5.92, 7.8, 12.8], [5.06, 4.92, 12.69], [4.3, 1.98, 12.69], [3.84, 9.94, 12.77], [2.99, 7.09, 12.96], [2.18, 4.07, 12.61], [1.36, 1.24, 12.73], [0.97, 9.18, 12.74], [0.1, 6.25, 12.76], [-1.96, 8.48, 12.79], [8.4, 3.9, 14.14], [6.3, 6.08, 14.12], [5.48, 3.16, 14.07], [4.25, 8.25, 14.12], [3.41, 5.33, 14.05], [2.56, 2.46, 14.05], [7.58, 0.98, 14.1], [1.31, 7.51, 14.1], [0.48, 4.62, 14.09], [-0.38, 1.74, 14.1], [-0.78, 9.68, 14.1], [-1.62, 6.79, 14.14], [-3.72, 8.97, 14.12], [-1.23, 5.11, 15.33], [-3.32, 7.28, 15.33], [6.72, 4.36, 15.31], [5.43, 9.47, 15.28], [4.66, 6.56, 15.32], [3.81, 3.67, 15.22], [8.79, 2.19, 15.32], [2.56, 8.72, 15.32], [1.75, 5.81, 15.29], [0.86, 2.95, 15.26], [5.89, 1.43, 15.28], [-0.33, 7.96, 15.3], [-2.48, 10.16, 15.27], [7.97, 5.57, 16.53], [5.86, 7.75, 16.5], [5.05, 4.84, 16.47], [3.78, 9.92, 16.52], [2.96, 7.02, 16.51], [2.13, 4.12, 16.44], [7.14, 2.65, 16.49], [0.86, 9.18, 16.51], [0.04, 6.3, 16.5], [-0.81, 3.4, 16.48], [4.21, 1.93, 16.43], [-2.08, 8.47, 16.48], [1.28, 1.24, 16.44], [-4.28, 8.39, 1.11], [-0.25, 1.3, 1.11], [-1.63, 3.63, 1.15], [-2.92, 6.05, 1.15], [-1.58, 8.4, 1.12], [2.47, 1.33, 1.1], [1.09, 3.64, 1.11], [-0.23, 6.01, 1.1], [1.11, 8.4, 1.13], [5.16, 1.35, 1.11], [3.8, 3.69, 1.11], [2.46, 6.02, 1.14], [3.84, 8.38, 1.13], [7.87, 1.31, 1.1], [6.5, 3.71, 1.15], [5.19, 6.06, 1.11], [-2.99, 7.59, 3.35], [1.08, 0.53, 3.34], [-0.28, 2.88, 3.33], [-1.63, 5.23, 3.36], [-0.26, 7.59, 3.33], [3.81, 0.53, 3.34], [2.43, 2.88, 3.34], [1.08, 5.24, 3.31], [2.46, 7.59, 3.33], [6.53, 0.53, 3.32], [5.17, 2.88, 3.33], [3.82, 5.23, 3.32], [5.18, 7.59, 3.32], [9.24, 0.52, 3.32], [7.88, 2.87, 3.34], [6.53, 5.22, 3.36], [-1.65, 6.8, 5.54], [-3.0, 9.16, 5.54], [1.07, 2.08, 5.56], [-0.28, 4.44, 5.55], [1.06, 6.81, 5.54], [-0.29, 9.16, 5.55], [3.77, 2.09, 5.54], [2.44, 4.44, 5.53], [3.79, 6.78, 5.54], [2.44, 9.14, 5.56], [6.5, 2.07, 5.56], [5.15, 4.44, 5.56], [6.52, 6.79, 5.56], [5.15, 9.13, 5.56], [9.22, 2.08, 5.56], [7.87, 4.43, 5.58], [-0.31, 6.04, 7.74], [-1.68, 8.36, 7.76], [2.35, 1.31, 7.79], [1.1, 3.68, 7.77], [2.42, 6.0, 7.76], [1.06, 8.38, 7.76], [5.04, 1.32, 7.78], [3.74, 3.67, 7.74], [5.13, 5.95, 7.78], [3.79, 8.29, 7.75], [7.85, 1.24, 7.78], [6.49, 3.58, 7.8], [-3.02, 5.96, 7.78], [-4.37, 8.34, 7.77], [-0.32, 1.3, 7.77], [-1.63, 3.63, 7.78], [1.02, 5.35, 9.84], [-0.3, 7.69, 9.91], [3.58, 0.53, 9.93], [4.75, 3.0, 9.93], [3.37, 9.42, 10.03], [6.3, 0.76, 9.96], [6.56, 4.98, 9.96], [-4.63, 9.86, 9.97], [8.18, 2.64, 9.98], [-1.62, 5.17, 9.95], [-3.02, 7.5, 9.94], [-0.04, 2.92, 9.95], [5.27, 7.44, 9.89], [3.16, 6.36, 10.29]]}, "run_times": ["search for forms and paths on the learned potential PET-MAD, 16 runs (107 to 185 atoms): 3 to 2,551 s each on 8 vCPUs (AMD EPYC, Intel Xeon).", "search for forms and paths on the learned potential PET-MAD, 2 runs (183 to 185 atoms): 4,662 to 8,914 s each on 16 vCPUs (Intel Xeon).", "force constants on the learned potential PET-MAD, from which DFT's optimiser starts, 10 runs (184 to 185 atoms): 152 to 382 s each on 8 vCPUs (AMD EPYC, Intel Xeon).", "r²SCAN relaxations of forms, paths and saddles in the DFT code, 14 runs (184 to 185 atoms): 40 to 189 s each on one H100.", "r²SCAN single point, with a search for lower electronic states, in the DFT code, 18 runs (107 to 185 atoms): 44 to 66 s each on one H100.", "PBEsol stresses of the perfect crystal, for its lattice, in the DFT code (1 atoms): 5 s on 16 vCPUs (AMD EPYC).", "PBEsol single point, with a search for lower electronic states, in the DFT code, 9 runs (107 to 185 atoms): 23 to 37 s each on one H100.", "RPBE stresses of the perfect crystal, for its lattice, in the DFT code (1 atoms): 5 s on 16 vCPUs (AMD EPYC).", "RPBE single point, with a search for lower electronic states, in the DFT code, 9 runs (107 to 185 atoms): 23 to 41 s each on one H100.", "r²SCAN single point, with a search for lower electronic states, in the DFT code, 2 runs (108 to 184 atoms): 49 to 69 s each on one H200.", "PBEsol single point, with a search for lower electronic states, in the DFT code, 2 runs (108 to 184 atoms): 20 to 37 s each on one H200.", "RPBE single point, with a search for lower electronic states, in the DFT code, 2 runs (108 to 184 atoms): 27 to 37 s each on one H200.", "r²SCAN relaxations of forms, paths and saddles in the DFT code, 10 runs (107 to 108 atoms): 241 to 1,097 s each on 8 vCPUs (AMD EPYC, AMD EPYC 9755)."]}